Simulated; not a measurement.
{"series": "Zn clusters on Si(111), with one H on each top Si atom", "what_changes": "the number of atoms", "about": "These values are gathered from the members' own records, and the series may have further members that aren't given here. A pair of members is compared in the methods that have both. The methods disagree on it if two put it in opposite orders, each by more than any stated margin, and it's otherwise too close to tell if one is within that margin. Signs are counted likewise. A percentage is null where the mean size is within the margin. Agreement between methods doesn't show that they're right.", "quantities": [{"quantity": "binding of the last atom, against a lone adatom, in eV", "methods_and_checks": ["Slab DFT in our DFT code, on the lowest flat and heaped clusters that a search with learned potentials and DFT found. Each semilocal method relaxed those, and any hybrid's or VASP's values are single points. A positive binding is a gain. One that breaks or much stretches a bond of the slab counts as reacted, and is used only where no other was found, or where most clusters react. A cluster is heaped if an atom sits on top of others, or stands over 1.2 Å above one and clearly further from the slab, so an upright one counts. Any other is called flat, and can be tilted, puckered or even three-dimensional. Either may be a saddle. This method missed our own marks against measurements. In r²SCAN+rVV10, dimers' binding on metals had a median error of 47% (0.09 eV; always guessing the measured median gives 34%), too strong in 6 of 14, with the right sign in 10 of 11 changes over 0.1 eV. Lone atoms' binding, nearly all on metals, had a median error of 26% (0.53 eV; always guessing the measured median gives 15%), too strong in 21 of 26, with the right sign in 48 of 62 changes over 0.1 eV. Whether the flat cluster of six is the lower gave the observed wetting in 50 of 59 pairs, and wrongly said 'wets' in 9 and 'does not wet' in 0, while guessing that metals alone are wetted gets 50. No nitride, silica or passivated face was among these. The search can miss a form's lowest cluster, and the slab, its mesh or a sheet's cell can be too small. A search of twice the effort from another seed, on 25 random pairs whose surface mostly stays intact, ended over 0.1 eV lower for 8 of 129 structures and as much higher for 1 (by at most 1.2 eV, or 11% of that one's binding against free atoms). It found 6 forms that the first hadn't, and missed 3. With a denser mesh (and a metal one layer thicker) or a wider sheet, the binding per atom of 12 clusters of four against free atoms moved by at most 0.09 eV (2%). Heaped less flat moved by at most 0.11 eV (10% of its mean size), but for one case whose new search missed the lowest heap, by 2.0 eV."], "members": [{"member": "2 atoms", "note": "Its own record lists doubts.", "r²SCAN+rVV10": 0.15, "PBEsol": 0.21, "rev-vdW-DF2": 0.06, "HSE06+D3(BJ)": 0.12}, {"member": "3 atoms", "note": "Its own record lists doubts.", "r²SCAN+rVV10": 0.53, "PBEsol": 0.55, "rev-vdW-DF2": 0.23}, {"member": "4 atoms", "note": "Its own record lists doubts.", "r²SCAN+rVV10": 0.67, "PBEsol": 0.7, "rev-vdW-DF2": 0.3}, {"member": "5 atoms", "note": "Its flat form's atoms differ in height by 0.8 Å, so that form isn't a level layer. Its own record lists doubts.", "r²SCAN+rVV10": 0.35, "PBEsol": 0.37, "rev-vdW-DF2": 0.16}, {"member": "6 atoms", "note": "A reacted structure lies 1.0 eV lower in r²SCAN+rVV10. Its own record lists doubts.", "r²SCAN+rVV10": 0.57, "PBEsol": 0.64, "rev-vdW-DF2": 0.24}], "agreement": {"margin": 0.05, "all methods": {"on_each_member's_sign": {"agree": 5, "disagree": 0}, "on_each_pair's_order": {"agree": 9, "disagree": 0, "too_close_to_tell": 1}}, "PBEsol against r²SCAN+rVV10": {"on_each_member's_sign": {"agree": 5, "disagree": 0}, "on_each_pair's_order": {"agree": 9, "disagree": 0, "too_close_to_tell": 1}, "mean_difference": 0.04, "mean_absolute_difference_as_percent_of_the_mean_size": 8.8, "mean_absolute_difference_in_changes_between_members_as_percent_of_their_mean_size": 11.1}, "rev-vdW-DF2 against r²SCAN+rVV10": {"on_each_member's_sign": {"agree": 5, "disagree": 0}, "on_each_pair's_order": {"agree": 9, "disagree": 0, "too_close_to_tell": 1}, "mean_difference": -0.256, "mean_absolute_difference_as_percent_of_the_mean_size": 56.4, "mean_absolute_difference_in_changes_between_members_as_percent_of_their_mean_size": 55.6}}}, {"quantity": "energy per atom over the bulk metal, in eV", "methods_and_checks": ["Slab DFT in our DFT code, on the lowest flat and heaped clusters that a search with learned potentials and DFT found. Each semilocal method relaxed those, and any hybrid's or VASP's values are single points. A positive binding is a gain. One that breaks or much stretches a bond of the slab counts as reacted, and is used only where no other was found, or where most clusters react. A cluster is heaped if an atom sits on top of others, or stands over 1.2 Å above one and clearly further from the slab, so an upright one counts. Any other is called flat, and can be tilted, puckered or even three-dimensional. Either may be a saddle. This method missed our own marks against measurements. In r²SCAN+rVV10, dimers' binding on metals had a median error of 47% (0.09 eV; always guessing the measured median gives 34%), too strong in 6 of 14, with the right sign in 10 of 11 changes over 0.1 eV. Lone atoms' binding, nearly all on metals, had a median error of 26% (0.53 eV; always guessing the measured median gives 15%), too strong in 21 of 26, with the right sign in 48 of 62 changes over 0.1 eV. Whether the flat cluster of six is the lower gave the observed wetting in 50 of 59 pairs, and wrongly said 'wets' in 9 and 'does not wet' in 0, while guessing that metals alone are wetted gets 50. No nitride, silica or passivated face was among these. The search can miss a form's lowest cluster, and the slab, its mesh or a sheet's cell can be too small. A search of twice the effort from another seed, on 25 random pairs whose surface mostly stays intact, ended over 0.1 eV lower for 8 of 129 structures and as much higher for 1 (by at most 1.2 eV, or 11% of that one's binding against free atoms). It found 6 forms that the first hadn't, and missed 3. With a denser mesh (and a metal one layer thicker) or a wider sheet, the binding per atom of 12 clusters of four against free atoms moved by at most 0.09 eV (2%). Heaped less flat moved by at most 0.11 eV (10% of its mean size), but for one case whose new search missed the lowest heap, by 2.0 eV."], "members": [{"member": "2 atoms", "note": "Its own record lists doubts.", "r²SCAN+rVV10": 1.51, "PBEsol": 1.4, "rev-vdW-DF2": 0.97}, {"member": "3 atoms", "note": "Its own record lists doubts.", "r²SCAN+rVV10": 1.36, "PBEsol": 1.26, "rev-vdW-DF2": 0.91}, {"member": "4 atoms", "note": "Its own record lists doubts.", "r²SCAN+rVV10": 1.25, "PBEsol": 1.15, "rev-vdW-DF2": 0.86}, {"member": "5 atoms", "note": "Its flat form's atoms differ in height by 0.8 Å, so that form isn't a level layer. Its own record lists doubts.", "r²SCAN+rVV10": 1.24, "PBEsol": 1.15, "rev-vdW-DF2": 0.85}, {"member": "6 atoms", "note": "A reacted structure lies 1.0 eV lower in r²SCAN+rVV10. Its own record lists doubts.", "r²SCAN+rVV10": 1.21, "PBEsol": 1.1, "rev-vdW-DF2": 0.84}], "agreement": {"margin": 0.04, "all methods": {"on_each_member's_sign": {"agree": 5, "disagree": 0}, "on_each_pair's_order": {"agree": 7, "disagree": 0, "too_close_to_tell": 3}}, "PBEsol against r²SCAN+rVV10": {"on_each_member's_sign": {"agree": 5, "disagree": 0}, "on_each_pair's_order": {"agree": 7, "disagree": 0, "too_close_to_tell": 3}, "mean_difference": -0.102, "mean_absolute_difference_as_percent_of_the_mean_size": 7.8, "mean_absolute_difference_in_changes_between_members_as_percent_of_their_mean_size": 6.9}, "rev-vdW-DF2 against r²SCAN+rVV10": {"on_each_member's_sign": {"agree": 5, "disagree": 0}, "on_each_pair's_order": {"agree": 7, "disagree": 0, "too_close_to_tell": 3}, "mean_difference": -0.428, "mean_absolute_difference_as_percent_of_the_mean_size": 32.6, "mean_absolute_difference_in_changes_between_members_as_percent_of_their_mean_size": 55.6}}}, {"quantity": "heaped less flat, for the whole cluster (positive if flat is lower), in eV", "methods_and_checks": ["Slab DFT in our DFT code, on the lowest flat and heaped clusters that a search with learned potentials and DFT found. Each semilocal method relaxed those, and any hybrid's or VASP's values are single points. A positive binding is a gain. One that breaks or much stretches a bond of the slab counts as reacted, and is used only where no other was found, or where most clusters react. A cluster is heaped if an atom sits on top of others, or stands over 1.2 Å above one and clearly further from the slab, so an upright one counts. Any other is called flat, and can be tilted, puckered or even three-dimensional. Either may be a saddle. This method missed our own marks against measurements. In r²SCAN+rVV10, dimers' binding on metals had a median error of 47% (0.09 eV; always guessing the measured median gives 34%), too strong in 6 of 14, with the right sign in 10 of 11 changes over 0.1 eV. Lone atoms' binding, nearly all on metals, had a median error of 26% (0.53 eV; always guessing the measured median gives 15%), too strong in 21 of 26, with the right sign in 48 of 62 changes over 0.1 eV. Whether the flat cluster of six is the lower gave the observed wetting in 50 of 59 pairs, and wrongly said 'wets' in 9 and 'does not wet' in 0, while guessing that metals alone are wetted gets 50. No nitride, silica or passivated face was among these. The search can miss a form's lowest cluster, and the slab, its mesh or a sheet's cell can be too small. A search of twice the effort from another seed, on 25 random pairs whose surface mostly stays intact, ended over 0.1 eV lower for 8 of 129 structures and as much higher for 1 (by at most 1.2 eV, or 11% of that one's binding against free atoms). It found 6 forms that the first hadn't, and missed 3. With a denser mesh (and a metal one layer thicker) or a wider sheet, the binding per atom of 12 clusters of four against free atoms moved by at most 0.09 eV (2%). Heaped less flat moved by at most 0.11 eV (10% of its mean size), but for one case whose new search missed the lowest heap, by 2.0 eV."], "members": [{"member": "4 atoms", "note": "Its own record lists doubts.", "r²SCAN+rVV10": -0.36, "PBEsol": -0.32, "rev-vdW-DF2": -0.18, "HSE06+D3(BJ)": -0.07}, {"member": "5 atoms", "note": "Its flat form's atoms differ in height by 0.8 Å, so that form isn't a level layer. Its own record lists doubts.", "r²SCAN+rVV10": -0.17, "PBEsol": -0.05, "rev-vdW-DF2": -0.11}, {"member": "6 atoms", "note": "A reacted structure lies 1.0 eV lower in r²SCAN+rVV10. Its own record lists doubts.", "r²SCAN+rVV10": 0.0, "PBEsol": -0.08, "rev-vdW-DF2": 0.01, "HSE06+D3(BJ)": 0.09}], "agreement": {"margin": 0.05, "all methods": {"on_each_member's_sign": {"agree": 1, "disagree": 1, "too_close_to_tell": 1}, "on_each_pair's_order": {"agree": 2, "disagree": 0, "too_close_to_tell": 1}}, "PBEsol against r²SCAN+rVV10": {"on_each_member's_sign": {"agree": 1, "disagree": 0, "too_close_to_tell": 2}, "on_each_pair's_order": {"agree": 2, "disagree": 0, "too_close_to_tell": 1}, "mean_difference": 0.0267, "mean_absolute_difference_as_percent_of_the_mean_size": 45.3, "mean_absolute_difference_in_changes_between_members_as_percent_of_their_mean_size": 55.6}, "rev-vdW-DF2 against r²SCAN+rVV10": {"on_each_member's_sign": {"agree": 2, "disagree": 0, "too_close_to_tell": 1}, "on_each_pair's_order": {"agree": 3, "disagree": 0}, "mean_difference": 0.0833, "mean_absolute_difference_as_percent_of_the_mean_size": 47.2, "mean_absolute_difference_in_changes_between_members_as_percent_of_their_mean_size": 47.2}, "HSE06+D3(BJ) against r²SCAN+rVV10": {"on_each_member's_sign": {"agree": 1, "disagree": 0, "too_close_to_tell": 1}, "on_each_pair's_order": {"agree": 1, "disagree": 0}, "mean_difference": 0.19, "mean_absolute_difference_as_percent_of_the_mean_size": 105.6, "mean_absolute_difference_in_changes_between_members_as_percent_of_their_mean_size": 55.6}}}]}